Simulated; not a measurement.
{"material": "Pm-3m LaPb₃(100) on I-43d Bi₄Ge₃O₁₂(100)", "family": "metals on semiconductors and insulators", "design": {"substrate": "Bi4Ge3O12", "film": "LaPb3", "fit": 1}, "method": "One abrupt interface between two stoichiometric slabs in vacuum, at 0 K, with the film strained to the substrate. Indices are on the axes of each space group's standard setting. Each crystal was relaxed beforehand in r²SCAN+rVV10 in VASP. The learned potential PET-MAD ranked its faces and endings, and with D3 chose the arrangement, and but for magnetic metals and some other magnets set the film's thinning and inner displacements and each slab's far face, which DFT holds as they are. r²SCAN+rVV10 in our DFT code (PAW, 480 eV, dipole correction) relaxed up to 6 Å on each side of the interface, and the same atoms of each slab alone, for up to three pairs of endings. The values are those of the pair with the highest work of separation less the cost of its two cuts, which is the potential's less what the bare slabs gain in DFT. Band edges are those of the unstrained bulk crystals in HSE06, plus any spin–orbit shift, lined up by the atoms' potentials in each slab's middle, and followed to the interface along any field there. The spin–orbit shifts of Bi₄Ge₃O₁₂ are HSE06's own, on that build. They're how far the whole zone's edges move, against the mean potential, when the coupling is turned on.", "check_against_measurements": {"summary": "The barriers were compared with published measurements on 249 pairs, whatever face was measured and with a pair's two barriers related by its measured gap, and were 0.45 eV off for electrons and 0.53 for holes (root mean square), with the largest misses on wide gaps. Their differences between two substrates under one metal beat predicting none, though for electrons only narrowly without the gaps of over 5 eV, but those between two metals on one substrate didn't: they were 0.44 eV off against 0.38, though 70% of those measured at 0.2 eV or more had the right sign. The works were compared with those of 62 pairs, mostly from liquid drops on ceramics or glass and then raised by 28% (the median by which the solid metals' calculated surface energies exceed their liquids' measured surface tensions), and were 0.76 J/m² too high on average, most of all on nitrides, SiC and diamond, and their differences were worse than predicting none (1.04 against 0.54 J/m²). The dipole is unchecked. Where two metals' barriers were calculated to differ by 0.65 eV or more, the measured difference was typically a third of that, so a ranking of metals is the calculation's, and may not hold in real contacts. The 25 electron barriers that were calculated at 0.6 eV or less, with 1.5 eV or more for holes, were 0.5 eV too low on average. About a fifth of the library was added after this comparison: most of its magnets, ordered alloys and semimetals, every crystal of over 24 atoms, and those with Pr, Nd or a noble gas. Eleven electron barriers with those metals, seven of them Cr's, were then 0.77 eV off, or 0.43 without Cr on BN, which was 2.2 eV too low. Three more were stopped unfinished.", "properties": {"electron barrier": {"bar": "missed, with an error in a change of substrate of 0.63 eV, against a bar of 0.40 and 1.31 for predicting no change", "least_change_taken_as_resolved": "0.65 eV"}, "hole barrier": {"bar": "missed, with an error in a change of substrate of 0.80 eV, against a bar of 0.40 and 1.71 for predicting no change", "least_change_taken_as_resolved": "0.8 eV"}}, "failed": {"a barrier's change between two metals on one substrate": "an error of 0.44 eV, against a bar of 0.40 and 0.38 for predicting no change", "work of separation": "an error in a change of 1.04 J/m², against a bar of 0.45 and 0.54 for predicting no change"}}, "known_limit": "Against measurements of liquid metals on crystals with a gap, this method's works of separation did worse than predicting no change. They are those of ideal, clean faces, and can be many times the measured ones, above all on diamond, SiC and nitrides.", "warnings": ["Only those faces of Bi₄Ge₃O₁₂ that have small cells were tried, so it may have one of lower energy.", "Nothing tests how far the two crystals would react in time, or whether this interface could be grown. Other faces, endings or oxygen contents can give very different values."], "caution": "Some of these results are doubtful; see the notes after them.", "substrate": {"formula": "Bi4Ge3O12", "space_group": "I-43d", "lattice_lengths_A": [10.468, 10.468, 10.468], "face": "(100)", "cells_in_the_ending": 1, "outer_planes_before_relaxing": "O, Ge at 1.3 Å, O₂ at 1.7 Å, Bi₂O₂ at 2.1 Å (the cut goes through a plane of GeO₄, and leaves it partly filled, with O)", "on_the_relaxed_bare_face": "each element's outermost atom lies at a depth of 0.0 Å for O, 0.6 Å for Ge and 1.4 Å for Bi", "hse06_gap_eV": 4.44, "r2scan_rvv10_gap_without_spin_orbit_coupling_eV": 4.15, "spin_orbit_coupling_included": true, "bare_ionisation_energy_eV": null, "bare_electron_affinity_eV": null}, "film": {"formula": "LaPb3", "space_group": "Pm-3m", "lattice_lengths_A": [4.921, 4.921, 4.921], "face": "(100)", "cells_in_the_ending": 1, "outer_planes_before_relaxing": "LaPb, Pb₂ at 2.5 Å", "on_the_relaxed_bare_face": "each element's outermost atom lies at a depth of 0.0 Å for Pb and 0.4 Å for La", "note": "The lattice lengths are the unstrained crystal's, and the bare levels the strained film's.", "bare_work_function_eV": 3.47}, "fit": "5 cells of LaPb₃(100) on 1 of Bi₄Ge₃O₁₂(100), with [02-1] along [001], in 109.6 Å² and 193 atoms; the film is strained by −4.9% and −4.9% in the plane and +6.3% along its normal", "values": {"electron_barrier_eV": 0.89, "hole_barrier_eV": 3.55, "work_of_separation_J_per_m2": 1.95, "shortest_distance_across_A": 2.32, "interface_dipole_eV": null}, "standard_errors": {}, "definitions": {"electron_barrier_eV": "The substrate's conduction edge less the Fermi level.", "hole_barrier_eV": "The Fermi level less the substrate's valence edge.", "work_of_separation_J_per_m2": "The energy to part the interface into two relaxed slabs, with the film still strained.", "shortest_distance_across_A": "The shortest distance between an atom of the substrate and one of the film.", "interface_dipole_eV": "How far joining raises the film's levels against the substrate's, from where a common vacuum level puts them."}, "search": ["the learned potential PET-MAD, with D3's dispersion, relaxed 32 placings of 2 pairs of endings, and has a work of separation of 2.01 J/m² for this one", "Bi₄Ge₃O₁₂ ends, before relaxing and in one cell of its face, in O, Ge at 1.3 Å, O₂ at 1.7 Å, Bi₂O₂ at 2.1 Å (the cut goes through a plane of GeO₄, and leaves it partly filled, with O)", "LaPb₃ ends, before relaxing and in one cell of its face, in LaPb, Pb₂ at 2.5 Å"], "other_endings": null, "bonding": "shortest distance across 2.32 Å (La–O, the film's atom first); contacts within 1.17 times their covalent radii and 0.7 Å of both atoms' shortest: La–O 10.0 per nm² at 2.32–2.46 Å, Pb–Ge 0.9 per nm² at 3.06 Å, Pb–Bi 1.8 per nm² at 3.31–3.40 Å", "structure": {"cell_A": [[10.468, 0.0, 0.0], [0.0, 10.468, 0.0], [0.0, 0.0, 50.4]], "symbols": "O Ge O O O O Bi Bi Ge O O O Bi Bi O O O O Ge Ge O O O O Bi Bi Ge O O O O Bi Bi O O O O Ge Ge O O O O Bi Bi Ge O O O O Bi Bi O O O O Ge Ge O O O O Bi Bi Ge O O O O Bi Bi O O O O Ge Ge O O O O Bi Bi Ge O O O O Bi Bi O O O O Ge Ge O O O O Bi Bi Ge O O O O Bi Bi O O O O Ge Ge O O O O Bi Bi Ge O O O Bi Bi O O O O Ge O Pb Pb La Pb Pb Pb La Pb Pb Pb La Pb Pb Pb La Pb Pb Pb La Pb Pb Pb La Pb Pb Pb La Pb Pb Pb La Pb Pb Pb La Pb Pb Pb La Pb Pb Pb La Pb Pb Pb La Pb Pb Pb La Pb Pb Pb La Pb Pb Pb La Pb", "substrate_atoms": 133, "positions_from_the_learned_potential_A": [[9.67, 2.54, 7.5], [9.35, 2.39, 9.09], [1.53, 1.19, 10.09], [3.26, 8.94, 9.65], [7.12, 9.29, 10.56], [8.3, 1.27, 9.89], [9.12, 9.41, 10.13], [6.04, 0.76, 10.14], [2.52, 10.26, 10.52], [10.04, 3.36, 10.4], [5.94, 2.96, 10.47], [9.26, 7.38, 10.78], [1.59, 3.17, 11.07], [3.13, 7.12, 11.14], [4.11, 5.18, 10.86], [1.28, 5.75, 11.12], [1.41, 9.27, 11.49], [3.94, 0.55, 11.34], [10.34, 6.53, 11.83], [5.18, 4.01, 11.61], [9.27, 10.02, 12.17], [6.51, 0.93, 12.26], [9.12, 5.56, 12.67], [6.5, 4.78, 12.53], [7.01, 6.95, 12.64], [8.54, 3.48, 12.63], [7.82, 0.04, 13.04], [0.58, 7.41, 13.2], [4.26, 3.14, 12.89], [0.4, 3.26, 12.98], [4.77, 7.24, 12.98], [4.32, 0.97, 13.43], [0.82, 9.57, 13.52], [2.17, 1.36, 13.51], [2.98, 9.21, 13.76], [7.2, 9.11, 13.92], [8.5, 1.34, 14.01], [3.91, 7.88, 14.38], [1.31, 2.62, 14.37], [7.11, 6.54, 14.77], [8.59, 3.93, 14.77], [2.21, 3.93, 15.11], [3.02, 6.54, 15.11], [4.36, 4.36, 15.24], [0.88, 6.11, 15.24], [7.85, 5.23, 15.67], [4.83, 8.59, 15.67], [0.4, 1.87, 15.67], [0.74, 8.25, 15.67], [4.49, 2.21, 15.67], [6.97, 8.73, 16.1], [8.73, 1.74, 16.1], [9.16, 10.07, 16.24], [6.54, 0.4, 16.24], [6.54, 4.49, 16.58], [9.16, 5.98, 16.58], [5.23, 1.31, 16.98], [0.0, 9.16, 16.98], [3.93, 4.49, 17.38], [1.31, 5.98, 17.38], [3.93, 0.4, 17.72], [1.31, 10.07, 17.72], [1.74, 1.74, 17.86], [3.49, 8.73, 17.86], [2.62, 5.23, 18.29], [5.98, 2.21, 18.29], [9.73, 8.25, 18.29], [5.64, 8.59, 18.29], [10.07, 1.87, 18.29], [9.59, 6.11, 18.72], [6.11, 4.36, 18.72], [7.45, 6.54, 18.85], [8.25, 3.93, 18.85], [1.87, 3.93, 19.19], [3.36, 6.54, 19.19], [9.16, 2.62, 19.6], [6.54, 7.85, 19.6], [1.87, 1.31, 20.0], [3.36, 9.16, 20.0], [7.45, 9.16, 20.34], [8.25, 1.31, 20.34], [9.59, 9.59, 20.47], [6.11, 0.88, 20.47], [2.62, 10.47, 20.91], [10.07, 3.36, 20.9], [5.64, 7.11, 20.9], [5.98, 3.02, 20.91], [9.73, 7.45, 20.91], [1.74, 3.49, 21.34], [3.49, 6.97, 21.34], [3.93, 4.83, 21.47], [1.31, 5.64, 21.47], [1.3, 9.74, 21.82], [3.87, 0.77, 21.86], [0.01, 6.54, 22.19], [5.21, 3.91, 22.21], [9.19, 9.73, 22.68], [6.48, 0.65, 22.65], [9.21, 5.66, 23.02], [6.59, 4.79, 22.86], [6.91, 6.9, 23.05], [8.75, 3.52, 23.06], [7.82, 10.42, 23.54], [0.77, 7.44, 23.5], [4.44, 3.04, 23.49], [0.4, 3.45, 23.71], [4.79, 7.02, 23.54], [4.33, 0.98, 23.94], [0.91, 9.64, 23.9], [2.12, 1.31, 24.28], [3.16, 9.28, 24.01], [7.04, 9.14, 24.47], [8.51, 1.25, 24.48], [3.96, 7.92, 24.78], [1.13, 2.56, 25.02], [7.11, 6.39, 25.27], [8.51, 3.9, 25.23], [1.92, 3.58, 26.24], [2.68, 7.02, 25.61], [4.28, 3.95, 26.7], [0.5, 6.32, 25.57], [7.78, 5.11, 26.25], [4.91, 8.32, 26.23], [0.12, 1.72, 26.27], [1.09, 7.12, 27.63], [7.28, 8.41, 26.48], [8.38, 1.9, 26.57], [9.89, 8.21, 25.82], [7.77, 10.42, 27.32], [6.69, 4.28, 27.34], [9.11, 5.77, 27.2], [0.34, 8.95, 27.28], [9.57, 8.59, 28.61], [2.89, 10.29, 42.9], [10.22, 0.86, 42.89], [1.84, 1.91, 39.92], [0.8, 9.24, 40.55], [2.89, 10.28, 37.47], [10.22, 0.86, 37.47], [1.85, 1.91, 34.85], [0.8, 9.24, 34.85], [3.03, 10.28, 32.5], [10.41, 0.89, 32.03], [1.62, 2.22, 28.17], [1.91, 9.76, 29.79], [4.99, 6.1, 42.9], [1.84, 7.14, 42.89], [3.93, 8.19, 39.92], [2.89, 5.05, 40.55], [4.99, 6.1, 37.47], [1.85, 7.14, 37.47], [3.94, 8.19, 34.85], [2.89, 5.05, 34.85], [4.84, 6.12, 32.17], [1.86, 7.27, 31.93], [3.46, 7.33, 27.86], [2.74, 4.82, 29.86], [9.17, 8.2, 42.9], [6.03, 9.24, 42.89], [8.12, 10.28, 39.92], [7.08, 7.14, 40.55], [9.17, 8.19, 37.47], [6.03, 9.24, 37.47], [8.13, 10.28, 34.85], [7.08, 7.14, 34.85], [9.2, 8.19, 32.29], [6.02, 9.23, 32.18], [8.22, 10.15, 29.61], [6.55, 7.23, 29.77], [0.8, 4.01, 42.9], [8.13, 5.05, 42.89], [10.22, 6.1, 39.92], [9.17, 2.96, 40.55], [0.8, 4.0, 37.47], [8.13, 5.05, 37.47], [10.22, 6.1, 34.85], [9.17, 2.96, 34.85], [0.73, 4.0, 32.22], [8.07, 5.13, 32.18], [9.98, 6.39, 29.28], [9.25, 2.96, 29.77], [7.08, 1.92, 42.9], [3.94, 2.96, 42.89], [6.03, 4.0, 39.92], [4.99, 0.86, 40.55], [7.08, 1.91, 37.47], [3.94, 2.96, 37.47], [6.03, 4.0, 34.85], [4.99, 0.86, 34.85], [7.13, 1.9, 32.22], [3.88, 2.84, 32.07], [6.02, 3.97, 29.58], [4.74, 0.66, 29.54]], "relaxed_positions_A": [[9.67, 2.54, 7.5], [9.35, 2.39, 9.09], [1.53, 1.19, 10.09], [3.26, 8.94, 9.65], [7.12, 9.29, 10.56], [8.3, 1.27, 9.89], [9.12, 9.41, 10.13], [6.04, 0.76, 10.14], [2.52, 10.26, 10.52], [10.04, 3.36, 10.4], [5.94, 2.96, 10.47], [9.26, 7.38, 10.78], [1.59, 3.17, 11.07], [3.13, 7.12, 11.14], [4.11, 5.18, 10.86], [1.28, 5.75, 11.12], [1.41, 9.27, 11.49], [3.94, 0.55, 11.34], [10.34, 6.53, 11.83], [5.18, 4.01, 11.61], [9.27, 10.02, 12.17], [6.51, 0.93, 12.26], [9.12, 5.56, 12.67], [6.5, 4.78, 12.53], [7.01, 6.95, 12.64], [8.54, 3.48, 12.63], [7.82, 0.04, 13.04], [0.58, 7.41, 13.2], [4.26, 3.14, 12.89], [0.4, 3.26, 12.98], [4.77, 7.24, 12.98], [4.32, 0.97, 13.43], [0.82, 9.57, 13.52], [2.17, 1.36, 13.51], [2.98, 9.21, 13.76], [7.2, 9.11, 13.92], [8.5, 1.34, 14.01], [3.91, 7.88, 14.38], [1.31, 2.62, 14.37], [7.11, 6.54, 14.77], [8.59, 3.93, 14.77], [2.21, 3.93, 15.11], [3.02, 6.54, 15.11], [4.36, 4.36, 15.24], [0.88, 6.11, 15.24], [7.85, 5.23, 15.67], [4.83, 8.59, 15.67], [0.4, 1.87, 15.67], [0.74, 8.25, 15.67], [4.49, 2.21, 15.67], [6.97, 8.73, 16.1], [8.73, 1.74, 16.1], [9.16, 10.07, 16.24], [6.54, 0.4, 16.24], [6.54, 4.49, 16.58], [9.16, 5.98, 16.58], [5.23, 1.31, 16.98], [0.0, 9.16, 16.98], [3.93, 4.49, 17.38], [1.31, 5.98, 17.38], [3.93, 0.4, 17.72], [1.31, 10.07, 17.72], [1.74, 1.74, 17.86], [3.49, 8.73, 17.86], [2.62, 5.23, 18.29], [5.98, 2.21, 18.29], [9.73, 8.25, 18.29], [5.64, 8.59, 18.29], [10.07, 1.87, 18.29], [9.59, 6.11, 18.72], [6.11, 4.36, 18.72], [7.45, 6.54, 18.85], [8.25, 3.93, 18.85], [1.87, 3.93, 19.19], [3.36, 6.54, 19.19], [9.16, 2.62, 19.6], [6.54, 7.85, 19.6], [1.87, 1.31, 20.0], [3.36, 9.16, 20.0], [7.45, 9.16, 20.34], [8.25, 1.31, 20.34], [9.59, 9.59, 20.47], [6.11, 0.88, 20.47], [2.62, 10.47, 20.91], [10.07, 3.36, 20.9], [5.64, 7.11, 20.9], [5.98, 3.02, 20.91], [9.73, 7.45, 20.91], [1.74, 3.49, 21.34], [3.49, 6.97, 21.34], [3.93, 4.83, 21.47], [1.31, 5.64, 21.47], [1.28, 9.74, 21.78], [3.9, 0.72, 21.85], [0.01, 6.55, 22.2], [5.21, 3.91, 22.22], [9.14, 9.65, 22.63], [6.52, 0.71, 22.61], [9.2, 5.67, 23.02], [6.58, 4.8, 22.89], [6.91, 6.9, 23.12], [8.76, 3.51, 23.14], [7.84, 10.45, 23.52], [0.8, 7.46, 23.48], [4.38, 3.01, 23.43], [0.44, 3.47, 23.66], [4.77, 7.06, 23.52], [4.33, 0.97, 23.95], [0.84, 9.64, 23.9], [2.16, 1.34, 24.22], [3.08, 9.26, 24.05], [7.0, 9.21, 24.47], [8.65, 1.25, 24.39], [3.91, 7.91, 24.78], [1.18, 2.59, 24.97], [7.03, 6.4, 25.28], [8.63, 3.99, 25.26], [2.02, 3.54, 26.2], [2.69, 6.94, 25.61], [4.38, 3.85, 26.65], [0.49, 6.36, 25.59], [7.8, 5.16, 26.26], [4.87, 8.34, 26.22], [0.17, 1.73, 26.18], [1.08, 7.17, 27.66], [7.15, 8.48, 26.53], [8.35, 1.91, 26.63], [10.09, 8.32, 25.75], [7.59, 10.47, 27.36], [6.77, 4.26, 27.37], [9.08, 5.94, 27.18], [0.4, 9.01, 27.3], [9.51, 8.67, 28.5], [2.99, 10.44, 42.96], [10.31, 1.01, 42.96], [1.94, 2.06, 39.99], [0.89, 9.38, 40.62], [2.99, 10.43, 37.54], [10.32, 1.01, 37.54], [1.94, 2.06, 34.92], [0.89, 9.38, 34.92], [3.16, 10.47, 32.44], [10.42, 1.04, 32.11], [1.64, 2.05, 28.03], [1.84, 9.61, 29.93], [5.08, 6.25, 42.96], [1.94, 7.29, 42.96], [4.03, 8.34, 39.99], [2.99, 5.2, 40.62], [5.08, 6.24, 37.54], [1.94, 7.29, 37.54], [4.03, 8.34, 34.92], [2.99, 5.2, 34.92], [4.93, 6.26, 32.18], [1.92, 7.3, 32.13], [3.45, 7.17, 27.85], [2.59, 4.74, 30.01], [9.27, 8.34, 42.96], [6.13, 9.38, 42.96], [8.22, 10.43, 39.99], [7.17, 7.29, 40.62], [9.27, 8.34, 37.54], [6.13, 9.38, 37.54], [8.22, 10.43, 34.92], [7.17, 7.29, 34.92], [9.29, 8.31, 32.31], [6.12, 9.33, 32.3], [8.22, 10.25, 29.61], [6.38, 7.44, 29.67], [0.89, 4.16, 42.96], [8.22, 5.2, 42.96], [10.31, 6.24, 39.99], [9.27, 3.1, 40.62], [0.89, 4.15, 37.54], [8.22, 5.2, 37.54], [10.32, 6.24, 34.92], [9.27, 3.1, 34.92], [0.75, 4.11, 32.38], [8.15, 5.26, 32.26], [9.9, 6.5, 29.31], [9.34, 3.02, 29.59], [7.17, 2.06, 42.96], [4.03, 3.1, 42.96], [6.12, 4.15, 39.99], [5.08, 1.01, 40.62], [7.17, 2.06, 37.54], [4.03, 3.1, 37.54], [6.13, 4.15, 34.92], [5.08, 1.01, 34.92], [7.2, 2.05, 32.26], [4.0, 3.02, 32.24], [6.08, 4.04, 29.6], [4.76, 0.2, 29.52]], "largest_force_eV_per_A": 0.073}, "notes_on_the_results": {"warnings": ["Bi₄Ge₃O₁₂'s bare levels, and so the dipole, are those of its partly filled plane, and may be far from a real surface's. So may the line-up, where the crystals hardly bond.", "The joined cell has rearranged, moving an atom of O in Bi₄Ge₃O₁₂ by 2.2 Å and an atom of La in LaPb₃ by 2.3 Å, and another search could end elsewhere.", "The crystals have begun to react or mix, and the values include that. These atoms have lost at least half of their shortest bonds to their own crystal, and are bonded to the other: 2 La of LaPb₃ (from Pb to O).", "Alone, the slab of Bi₄Ge₃O₁₂ has rearranged, moving an atom of O by 1.8 Å. Its bare levels are that slab's, and the work is measured against it.", "In the joined cell, through much of the slab of LaPb₃, some distances between neighbours have changed by about 0.4 Å beyond any strain, so it may no longer have the structure that is named.", "The comparison with measurements had no search of the whole zone, and took every spin–orbit shift from r²SCAN, so it doesn't test how the edges of Bi₄Ge₃O₁₂ are found here."], "why_null": "Values of bare_ionisation_energy_eV, bare_electron_affinity_eV, interface_dipole_eV and other_endings that aren't known to be sound are left out."}, "run_times": ["structure search with the learned potential PET-MAD and D3 (193 atoms): 664 s on 16 vCPUs (Intel Xeon).", "r²SCAN+rVV10 potentials and edges of a bulk crystal in our DFT code (38 atoms): 28 s on 16 vCPUs (AMD EPYC).", "HSE06 band edges of a bulk crystal in our DFT code (38 atoms): 45 s on 60 vCPUs (AMD EPYC).", "r²SCAN+rVV10 relaxation of a slab in our DFT code, 5 runs (60 to 193 atoms): 49 to 1,175 s each on 16 vCPUs (AMD EPYC, Intel Xeon).", "r²SCAN+rVV10 single point of a slab in our DFT code, 2 runs (193 atoms): 268 to 305 s each on 60 vCPUs (AMD EPYC, Intel Xeon).", "r²SCAN+rVV10 single point of a slab in our DFT code, 3 runs (60 to 133 atoms): 43 to 223 s each on 16 vCPUs (AMD EPYC, Intel Xeon).", "HSE06 band edges of Bi₄Ge₃O₁₂, at listed points and over the zone, in our DFT code (38 atoms): 43 s on 16 vCPUs (AMD EPYC).", "HSE06 band edges of Bi₄Ge₃O₁₂ over the zone, without and with spin–orbit coupling, each started from r²SCAN, in our DFT code (38 atoms): 4,048 s on 16 vCPUs (Intel Xeon)."]}